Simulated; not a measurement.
{"formula": "VAt2", "space_group": "P-3m1", "property": "magnetic ground state among collinear orders", "method": {"name": "r²SCAN+rVV10", "program": "dft", "known_error": "On insulators without a U in our tests, it told rightly whether a magnet has a net moment or is an antiferromagnet in 124 of 135, missed measured ordered moments by 0.4 μB on average, and gave an order to 9 of 22 that really have none."}, "notes": ["The moments are spins alone, and a site's is that within a sphere whose radius is about 0.4 of its atom's shortest bond.", "The values with spin–orbit coupling rest on a further run, with no atom moved and the spins started along c. All the others leave it out.", "Nearly all the compounds of At from which the hull is built are copies of like elements' compounds, so a missing competing phase is likelier than usual.", "Spin–orbit coupling, left out unless a result names it, is strong in At. In our r²SCAN tests it raised four astatides' formation energies by 0.2 eV per At atom, lowered KAtF₄'s by as much, and narrowed the astatides' gaps by up to 0.9 eV.", "Without a U, the gap in r²SCAN+rVV10 of a compound with moments on an open d shell can be several times too narrow.", "With spin–orbit coupling a gap in r²SCAN+rVV10 is usually too narrow, so it needn't be nearer the real one than the gap without."], "caution": "Some of these results are doubtful; see the notes after them.", "values": {"magnetic_order": "antiferromagnetic", "kind_of_order_is_decided_in_this_method": false, "net_moment_μB_per_formula_unit": 0.0, "site_moments_μB": {"V": [2.72, -2.72], "At": [0.04, -0.04, 0.01, -0.01]}, "with_spin_orbit": {"sizes_of_spin_moments_μB": {"V": 2.73}}, "without_it_on_the_same_k_points": {"sizes_of_spin_moments_μB": {"V": 2.72}}, "list_of_orders": [{"order": "parallel spins", "energy_meV_per_magnetic_atom": 0}, {"order": "spins opposed in none of the V–V pairs at 4.20 Å, all at 6.88 Å and none at 7.27 Å", "energy_meV_per_magnetic_atom": 0.9}, {"order": "the ground state's order (spins opposed in 1/3 of the V–V pairs at 4.20 Å, all at 6.88 Å and 2/3 at 7.27 Å)", "energy_meV_per_magnetic_atom": 3.0}, {"order": "spins opposed in 2/3 of the V–V pairs at 4.20 Å, all at 6.88 Å and 1/3 at 7.27 Å", "energy_meV_per_magnetic_atom": 7.6}]}, "structure": {"cell": {"a": 4.177, "c": 6.929}, "sites": [["V", "1a", 0, 0, 0], ["At", "2d", "1/3", "2/3", 0.2427]], "relaxed_in": "r²SCAN+rVV10", "starting_structure": "a guess, made by putting other elements into another crystal's structure, with its cell estimated from like compounds, by learned potentials and a fit to DFT's volumes"}, "ground_state": {"method": "r²SCAN+rVV10", "program": "dft", "energy_above_hull_meV_per_atom": 0}, "notes_on_the_results": {"notes": ["The lowest orders lie so close that the rougher and the final runs rank them differently, so the kind of order isn't decided.", "By their coarse meshes of k-points, the list's energies can be several meV off.", "Spins are opposed in 1/3 of the V–V pairs at 4.18 Å. The spins form (012) layers 2.5 Å apart, two up and two down.", "This is the lowest state found from eight collinear starts. The list's distances and energies, per V, are from rougher runs with fewer k-points, on the structure relaxed from parallel spins. With the two compared states relaxed and with the full k-points, this state lies 1.0 meV per V below parallel spins. The list leaves out further states, from +8.2 up.", "In its magnetic order, a distortion strains the crystal by up to 0.6% and shifts atoms by up to 0.03 Å, which is averaged out in the structure that is given."]}}